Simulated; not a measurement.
{"material": "Fmmm Rb₂P₃(111) on P6₃mc InN(11-20)", "family": "junctions of semiconductors and insulators", "design": {"substrate": "InN", "film": "Rb2P3", "fit": 1}, "method": "One abrupt interface between two stoichiometric slabs in vacuum, at 0 K, with the film strained to the substrate. Indices are on the axes of each space group's standard setting. Each crystal was relaxed beforehand in r²SCAN+rVV10 in VASP. The learned potential PET-MAD ranked its faces and endings, and with D3 chose the arrangement, and but for magnetic metals and some other magnets set the film's thinning and inner displacements and each slab's far face, which DFT holds as they are. r²SCAN+rVV10 in our DFT code (PAW, 480 eV, dipole correction) relaxed up to 6 Å on each side of the interface, and the same atoms of each slab alone, for up to three pairs of endings. The values are those of the pair with the highest work of separation less the cost of its two cuts, which is the potential's less what the bare slabs gain in DFT. Band edges are those of the unstrained bulk crystals in HSE06, plus any spin–orbit shift from r²SCAN in VASP, lined up by the atoms' potentials in each slab's middle, and followed to the interface along any field there.", "check_against_measurements": {"summary": "The valence offsets were compared with published measurements on 103 pairs, whatever face was measured, and the conduction offsets on 40, many of them derived from measured gaps. They were 0.91 and 0.93 eV off (root mean square). Half of the valence offsets were within 0.38 eV, but 19 missed by over 1 eV, and the worst by 3.9 eV. Sorted afterwards, those with a face that is said to be made neutral by a partly filled plane, or with a warning of a field, did no better than predicting no change, and those with a gap of over 6 eV were about 1.2 eV off. The work and the dipole are unchecked. About a fifth of the library was added after this comparison: most of its magnets, ordered alloys and semimetals, every crystal of over 24 atoms, and those with Pr, Nd or a noble gas.", "properties": {"valence offset": {"bar": "missed, with a mean error in a change of 0.92 eV, against a bar of 0.35 and 1.76 for predicting no change", "least_change_taken_as_resolved": "0.95 eV"}, "conduction offset": {"bar": "missed, with a mean error in a change of 0.70 eV, against a bar of 0.35 and 1.42 for predicting no change", "least_change_taken_as_resolved": "0.95 eV"}}}, "warnings": ["Nothing tests how far the two crystals would react in time, or whether this interface could be grown. Other faces, endings or oxygen contents can give very different values."], "caution": "Some of these results are doubtful; see the notes after them.", "substrate": {"formula": "InN", "space_group": "P6_3mc", "lattice_lengths_A": [3.54, 3.54, 5.723], "face": "(11-20)", "cells_in_the_ending": 1, "outer_planes_before_relaxing": "In₂N₂, In₂N₂ at 1.8 Å", "on_the_relaxed_bare_face": "each element's outermost atom lies at a depth of 0.0 Å for N and 0.2 Å for In", "hse06_gap_eV": 0.68, "r2scan_rvv10_gap_without_spin_orbit_coupling_eV": 0.04, "spin_orbit_coupling_included": true, "bare_ionisation_energy_eV": 5.95, "bare_electron_affinity_eV": 5.27}, "film": {"formula": "Rb2P3", "space_group": "Fmmm", "lattice_lengths_A": [8.96, 9.588, 14.57], "face": "(111)", "cells_in_the_ending": 1, "outer_planes_before_relaxing": "Rb₂P, P₂ at 0.8 Å, P₂ at 2.5 Å", "on_the_relaxed_bare_face": "each element's outermost atom lies at a depth of 0.0 Å for P and 0.1 Å for Rb", "note": "The lattice lengths are the unstrained crystal's, and the bare levels the strained film's.", "hse06_gap_eV": 1.36, "r2scan_rvv10_gap_without_spin_orbit_coupling_eV": 0.94, "spin_orbit_coupling_included": true, "bare_ionisation_energy_eV": 2.76, "bare_electron_affinity_eV": 1.4}, "fit": "2 cells of Rb₂P₃(111) on 3 of InN(11-20), with [10-1] along [1-101], in 105.3 Å² and 236 atoms; the film is strained by +3.1% and −2.6% in the plane and −0.1% along its normal", "values": {"valence_offset_eV": 1.19, "conduction_offset_eV": 1.86, "work_of_separation_J_per_m2": 0.58, "shortest_distance_across_A": 2.75, "interface_dipole_eV": -2.01, "alignment": "a broken gap (type III), with the lower conduction edge in InN and the higher valence edge in Rb₂P₃"}, "standard_errors": {"valence_offset_eV": 0.2, "conduction_offset_eV": 0.2, "interface_dipole_eV": 0.2}, "definitions": {"valence_offset_eV": "The film's valence edge less the substrate's.", "conduction_offset_eV": "The film's conduction edge less the substrate's.", "work_of_separation_J_per_m2": "The energy to part the interface into two relaxed slabs, with the film still strained.", "shortest_distance_across_A": "The shortest distance between an atom of the substrate and one of the film.", "interface_dipole_eV": "How far joining raises the film's levels against the substrate's, from where a common vacuum level puts them.", "standard_errors": "Rough allowances for tied endings, a field in a slab, charge in r²SCAN's bands or a semimetal's gap on the k-mesh. They aren't statistical, and leave out the method's own error."}, "search": ["the learned potential PET-MAD, with D3's dispersion, relaxed 32 placings, and has a work of separation of 0.62 J/m² for this one", "InN ends, before relaxing and in one cell of its face, in In₂N₂, In₂N₂ at 1.8 Å", "Rb₂P₃ ends, before relaxing and in one cell of its face, in Rb₂P, P₂ at 0.8 Å, P₂ at 2.5 Å"], "other_endings": [], "bonding": "shortest distance across 2.75 Å (P–In, the film's atom first); contacts within 1.17 times their covalent radii and 0.7 Å of both atoms' shortest: P–In 1.9 per nm² at 2.75–2.84 Å, Rb–N 6.6 per nm² at 2.99–3.38 Å, Rb–In 4.7 per nm² at 3.24–3.65 Å", "structure": {"cell_A": [[5.723, 6.132, 0.0], [-11.446, 6.132, 0.0], [0.0, 0.0, 60.48]], "symbols": "In In N N In In N N In In N N In In N N In In N N In In N N In In N N In In N N In In N N In In N N In In N N In In N N In In N N In In N N In In N N In In N N In In N N In In N N In In N N In In N N In In N N In In N N In In N N In In N N In In N N In In N N In In N N In In N N In In N N In In N N In In N N In In N N In In N N In In N N In In N N In In N N In In N N In In N N In In N N Rb P Rb P P P P Rb P Rb Rb P Rb P P P P Rb P Rb Rb P Rb P P P P Rb P Rb Rb P Rb P P P P Rb P Rb Rb P Rb P P P P Rb P Rb Rb P Rb P P P P Rb P Rb Rb P Rb P P P P Rb P Rb Rb P Rb P P P P Rb P Rb", "substrate_atoms": 156, "positions_from_the_learned_potential_A": [[-5.85, 10.01, 7.93], [-2.99, 8.38, 7.93], [-2.15, 10.26, 7.68], [-5.01, 8.13, 7.68], [-5.71, 7.13, 9.43], [-8.57, 5.14, 9.44], [-2.15, 7.16, 9.48], [-5.01, 11.23, 9.48], [-5.72, 10.21, 11.27], [-2.86, 8.19, 11.27], [-2.17, 10.23, 11.24], [-5.03, 8.16, 11.23], [-5.71, 7.15, 13.01], [-8.57, 5.11, 13.01], [-2.16, 7.15, 13.01], [-5.02, 11.24, 13.01], [-5.71, 10.22, 14.78], [-2.85, 8.18, 14.78], [-2.16, 10.22, 14.78], [-5.02, 8.18, 14.78], [-5.71, 7.15, 16.55], [-8.57, 5.11, 16.55], [-2.16, 7.15, 16.55], [-5.02, 11.24, 16.55], [-5.71, 10.22, 18.32], [-2.85, 8.18, 18.32], [-2.16, 10.22, 18.32], [-5.02, 8.18, 18.32], [-5.71, 7.15, 20.09], [-8.57, 5.11, 20.09], [-2.16, 7.15, 20.09], [-5.02, 11.24, 20.09], [-5.71, 10.22, 21.86], [-2.85, 8.18, 21.86], [-2.16, 10.22, 21.86], [-5.02, 8.18, 21.86], [-5.71, 7.15, 23.64], [-8.57, 5.11, 23.64], [-2.16, 7.15, 23.64], [-5.02, 11.24, 23.64], [-5.7, 10.19, 25.36], [-2.87, 8.19, 25.39], [-2.19, 10.24, 25.45], [-5.05, 8.13, 25.47], [-5.73, 7.13, 27.28], [-8.58, 5.09, 27.28], [-2.19, 7.18, 27.21], [-5.03, 11.22, 27.18], [-5.92, 9.99, 28.66], [-2.92, 8.2, 28.95], [-2.21, 10.23, 29.07], [-5.05, 8.14, 29.1], [-0.12, 3.88, 7.93], [-8.71, 8.38, 7.93], [3.57, 4.13, 7.68], [0.71, 2.0, 7.68], [0.01, 0.99, 9.43], [2.87, 5.14, 9.44], [-7.88, 7.16, 9.48], [0.71, 5.1, 9.48], [0.0, 4.08, 11.27], [-8.58, 8.19, 11.27], [3.56, 4.1, 11.24], [0.7, 2.03, 11.23], [0.01, 1.02, 13.01], [2.87, 5.11, 13.01], [-7.88, 7.15, 13.01], [0.7, 5.11, 13.01], [0.01, 4.09, 14.78], [-8.57, 8.18, 14.78], [3.57, 4.09, 14.78], [0.7, 2.04, 14.78], [0.01, 1.02, 16.55], [2.87, 5.11, 16.55], [-7.88, 7.15, 16.55], [0.7, 5.11, 16.55], [0.01, 4.09, 18.32], [-8.57, 8.18, 18.32], [3.57, 4.09, 18.32], [0.7, 2.04, 18.32], [0.01, 1.02, 20.09], [2.87, 5.11, 20.09], [-7.88, 7.15, 20.09], [0.7, 5.11, 20.09], [0.01, 4.09, 21.86], [-8.57, 8.18, 21.86], [3.57, 4.09, 21.86], [0.7, 2.04, 21.86], [0.01, 1.02, 23.64], [2.87, 5.11, 23.64], [-7.88, 7.15, 23.64], [0.7, 5.11, 23.64], [-0.01, 4.06, 25.32], [-8.56, 8.15, 25.39], [3.57, 4.07, 25.4], [0.71, 2.03, 25.42], [-0.0, 0.97, 27.17], [2.87, 5.13, 27.14], [-7.91, 7.16, 27.26], [0.72, 5.14, 27.07], [-0.2, 3.93, 28.48], [-8.83, 8.41, 28.73], [3.49, 4.17, 28.98], [0.57, 2.06, 28.94], [-5.85, 3.88, 7.93], [-2.99, 2.25, 7.93], [-2.15, 4.13, 7.68], [0.71, 8.13, 7.68], [0.01, 7.13, 9.43], [-2.85, 5.14, 9.44], [3.57, 7.16, 9.48], [-5.01, 5.1, 9.48], [-5.72, 4.08, 11.27], [-2.86, 2.05, 11.27], [-2.17, 4.1, 11.24], [0.7, 8.16, 11.23], [0.01, 7.15, 13.01], [-2.85, 5.11, 13.01], [3.57, 7.15, 13.01], [-5.02, 5.11, 13.01], [-5.71, 4.09, 14.78], [-2.85, 2.04, 14.78], [-2.16, 4.09, 14.78], [0.7, 8.18, 14.78], [0.01, 7.15, 16.55], [-2.85, 5.11, 16.55], [3.57, 7.15, 16.55], [-5.02, 5.11, 16.55], [-5.71, 4.09, 18.32], [-2.85, 2.04, 18.32], [-2.16, 4.09, 18.32], [0.7, 8.18, 18.32], [0.01, 7.15, 20.09], [-2.85, 5.11, 20.09], [3.57, 7.15, 20.09], [-5.02, 5.11, 20.09], [-5.71, 4.09, 21.86], [-2.85, 2.04, 21.86], [-2.16, 4.09, 21.86], [0.7, 8.18, 21.86], [0.01, 7.15, 23.64], [-2.85, 5.11, 23.64], [3.57, 7.15, 23.64], [-5.02, 5.11, 23.64], [-5.75, 4.11, 25.38], [-2.89, 2.07, 25.32], [-2.18, 4.11, 25.44], [0.68, 8.2, 25.41], [-0.03, 7.14, 27.16], [-2.92, 5.17, 27.19], [3.57, 7.15, 27.09], [-5.08, 5.07, 27.25], [-5.9, 3.78, 28.77], [-3.0, 2.29, 28.53], [-2.2, 4.16, 28.97], [0.75, 8.04, 28.97], [1.08, 2.4, 52.76], [-1.37, 4.94, 52.8], [3.81, 5.77, 52.51], [-2.24, 3.16, 51.99], [0.45, 5.72, 51.98], [-1.3, 2.19, 50.3], [1.35, 4.81, 50.24], [-7.53, 8.37, 49.58], [0.52, 2.98, 49.46], [-4.78, 11.63, 49.43], [-1.4, 1.79, 46.82], [-6.74, 10.44, 46.81], [1.3, 5.03, 46.65], [-7.59, 8.62, 46.03], [-4.96, 11.25, 45.94], [1.94, 7.65, 44.36], [-1.16, 4.15, 44.25], [1.41, 1.59, 43.64], [-1.99, 2.32, 43.5], [4.11, 4.84, 43.47], [1.76, 7.24, 40.85], [2.14, 3.62, 40.84], [-1.26, 4.34, 40.68], [1.29, 1.81, 40.06], [3.93, 4.43, 39.97], [-9.21, 6.96, 38.39], [-6.59, 9.6, 38.28], [-1.15, 0.91, 37.67], [1.17, 7.76, 37.53], [1.54, 4.15, 37.51], [-9.39, 6.51, 34.96], [-0.41, 2.9, 34.97], [-6.68, 9.79, 34.69], [-1.31, 1.12, 34.17], [1.3, 3.77, 34.02], [5.35, 6.31, 32.47], [2.3, 2.69, 32.47], [2.12, 5.88, 31.02], [-10.0, 7.07, 31.68], [-1.29, 3.5, 31.67], [-1.78, 8.53, 52.76], [-4.24, 11.08, 52.8], [-4.77, 5.77, 52.51], [-5.1, 9.29, 51.99], [-8.14, 5.72, 51.98], [-4.16, 8.32, 50.3], [-7.23, 4.81, 50.24], [1.05, 8.37, 49.58], [-2.34, 9.11, 49.46], [-1.92, 5.5, 49.43], [-4.26, 7.92, 46.82], [-3.88, 4.31, 46.81], [-7.28, 5.03, 46.65], [0.99, 8.62, 46.03], [-2.09, 5.12, 45.94], [-6.65, 7.65, 44.36], [-4.02, 10.28, 44.25], [-1.45, 7.73, 43.64], [-4.85, 8.45, 43.5], [-4.48, 4.84, 43.47], [-6.83, 7.24, 40.85], [-6.44, 3.62, 40.84], [-4.13, 10.47, 40.68], [-1.57, 7.94, 40.06], [-4.66, 4.43, 39.97], [-0.63, 6.96, 38.39], [-3.73, 3.46, 38.28], [-4.02, 7.04, 37.67], [-7.42, 7.76, 37.53], [-7.04, 4.15, 37.51], [-0.69, 6.58, 34.72], [-3.16, 9.09, 34.88], [-3.83, 3.71, 34.66], [-4.1, 7.32, 34.13], [-1.43, 9.89, 33.91], [-3.27, 6.35, 32.41], [-0.57, 8.92, 32.19], [-6.51, 6.44, 31.15], [-1.64, 7.25, 31.31], [-3.89, 9.84, 31.61]], "relaxed_positions_A": [[-5.85, 10.01, 7.93], [-2.99, 8.38, 7.93], [-2.15, 10.26, 7.68], [-5.01, 8.13, 7.68], [-5.71, 7.13, 9.43], [-8.57, 5.14, 9.44], [-2.15, 7.16, 9.48], [-5.01, 11.23, 9.48], [-5.72, 10.21, 11.27], [-2.86, 8.19, 11.27], [-2.17, 10.23, 11.24], [-5.03, 8.16, 11.23], [-5.71, 7.15, 13.01], [-8.57, 5.11, 13.01], [-2.16, 7.15, 13.01], [-5.02, 11.24, 13.01], [-5.71, 10.22, 14.78], [-2.85, 8.18, 14.78], [-2.16, 10.22, 14.78], [-5.02, 8.18, 14.78], [-5.71, 7.15, 16.55], [-8.57, 5.11, 16.55], [-2.16, 7.15, 16.55], [-5.02, 11.24, 16.55], [-5.71, 10.22, 18.32], [-2.85, 8.18, 18.32], [-2.16, 10.22, 18.32], [-5.02, 8.18, 18.32], [-5.71, 7.15, 20.09], [-8.57, 5.11, 20.09], [-2.16, 7.15, 20.09], [-5.02, 11.24, 20.09], [-5.71, 10.22, 21.86], [-2.85, 8.18, 21.86], [-2.16, 10.22, 21.86], [-5.02, 8.18, 21.86], [-5.71, 7.15, 23.64], [-8.57, 5.11, 23.64], [-2.16, 7.15, 23.64], [-5.02, 11.24, 23.64], [-5.71, 10.19, 25.38], [-2.89, 8.19, 25.41], [-2.21, 10.24, 25.43], [-5.07, 8.12, 25.47], [-5.79, 7.13, 27.31], [-8.61, 5.08, 27.29], [-2.19, 7.16, 27.18], [-5.06, 11.21, 27.2], [-5.97, 9.99, 28.71], [-2.89, 8.13, 28.99], [-2.22, 10.18, 29.02], [-5.03, 8.14, 29.08], [-0.12, 3.88, 7.93], [-8.71, 8.38, 7.93], [3.57, 4.13, 7.68], [0.71, 2.0, 7.68], [0.01, 0.99, 9.43], [2.87, 5.14, 9.44], [-7.88, 7.16, 9.48], [0.71, 5.1, 9.48], [0.0, 4.08, 11.27], [-8.58, 8.19, 11.27], [3.56, 4.1, 11.24], [0.7, 2.03, 11.23], [0.01, 1.02, 13.01], [2.87, 5.11, 13.01], [-7.88, 7.15, 13.01], [0.7, 5.11, 13.01], [0.01, 4.09, 14.78], [-8.57, 8.18, 14.78], [3.57, 4.09, 14.78], [0.7, 2.04, 14.78], [0.01, 1.02, 16.55], [2.87, 5.11, 16.55], [-7.88, 7.15, 16.55], [0.7, 5.11, 16.55], [0.01, 4.09, 18.32], [-8.57, 8.18, 18.32], [3.57, 4.09, 18.32], [0.7, 2.04, 18.32], [0.01, 1.02, 20.09], [2.87, 5.11, 20.09], [-7.88, 7.15, 20.09], [0.7, 5.11, 20.09], [0.01, 4.09, 21.86], [-8.57, 8.18, 21.86], [3.57, 4.09, 21.86], [0.7, 2.04, 21.86], [0.01, 1.02, 23.64], [2.87, 5.11, 23.64], [-7.88, 7.15, 23.64], [0.7, 5.11, 23.64], [-0.02, 4.05, 25.32], [-8.57, 8.14, 25.46], [3.57, 4.06, 25.38], [0.71, 2.02, 25.39], [-0.02, 0.98, 27.16], [2.86, 5.07, 27.16], [-7.98, 7.17, 27.33], [0.72, 5.18, 27.0], [-0.2, 4.02, 28.45], [-8.91, 8.26, 29.04], [3.43, 4.08, 28.98], [0.45, 2.13, 28.88], [-5.85, 3.88, 7.93], [-2.99, 2.25, 7.93], [-2.15, 4.13, 7.68], [0.71, 8.13, 7.68], [0.01, 7.13, 9.43], [-2.85, 5.14, 9.44], [3.57, 7.16, 9.48], [-5.01, 5.1, 9.48], [-5.72, 4.08, 11.27], [-2.86, 2.05, 11.27], [-2.17, 4.1, 11.24], [0.7, 8.16, 11.23], [0.01, 7.15, 13.01], [-2.85, 5.11, 13.01], [3.57, 7.15, 13.01], [-5.02, 5.11, 13.01], [-5.71, 4.09, 14.78], [-2.85, 2.04, 14.78], [-2.16, 4.09, 14.78], [0.7, 8.18, 14.78], [0.01, 7.15, 16.55], [-2.85, 5.11, 16.55], [3.57, 7.15, 16.55], [-5.02, 5.11, 16.55], [-5.71, 4.09, 18.32], [-2.85, 2.04, 18.32], [-2.16, 4.09, 18.32], [0.7, 8.18, 18.32], [0.01, 7.15, 20.09], [-2.85, 5.11, 20.09], [3.57, 7.15, 20.09], [-5.02, 5.11, 20.09], [-5.71, 4.09, 21.86], [-2.85, 2.04, 21.86], [-2.16, 4.09, 21.86], [0.7, 8.18, 21.86], [0.01, 7.15, 23.64], [-2.85, 5.11, 23.64], [3.57, 7.15, 23.64], [-5.02, 5.11, 23.64], [-5.76, 4.12, 25.41], [-2.9, 2.05, 25.34], [-2.19, 4.1, 25.43], [0.67, 8.22, 25.38], [-0.02, 7.17, 27.15], [-2.96, 5.17, 27.2], [3.55, 7.1, 27.08], [-5.12, 5.08, 27.28], [-5.89, 3.78, 28.9], [-2.93, 2.27, 28.55], [-2.22, 4.18, 28.96], [0.79, 8.05, 28.92], [1.31, 2.44, 52.64], [-1.14, 4.99, 52.68], [4.04, 5.82, 52.39], [-2.0, 3.2, 51.87], [0.68, 5.77, 51.86], [-1.06, 2.24, 50.18], [1.58, 4.86, 50.12], [-7.3, 8.42, 49.46], [0.76, 3.03, 49.34], [-4.55, 11.68, 49.31], [-1.17, 1.84, 46.7], [-6.51, 10.48, 46.69], [1.53, 5.07, 46.53], [-7.36, 8.67, 45.91], [-4.72, 11.29, 45.82], [2.17, 7.69, 44.24], [-0.93, 4.19, 44.13], [1.64, 1.64, 43.52], [-1.76, 2.36, 43.38], [4.34, 4.88, 43.35], [1.99, 7.28, 40.73], [2.38, 3.67, 40.72], [-1.03, 4.39, 40.56], [1.52, 1.85, 39.94], [4.16, 4.48, 39.85], [-8.98, 7.01, 38.27], [-6.36, 9.64, 38.16], [-0.92, 0.95, 37.56], [1.4, 7.81, 37.41], [1.77, 4.2, 37.39], [-9.11, 6.57, 34.82], [-0.22, 2.87, 34.78], [-6.38, 9.88, 34.63], [-0.91, 1.02, 33.9], [1.59, 3.76, 34.05], [5.74, 6.43, 32.07], [2.65, 2.92, 32.39], [2.33, 5.97, 31.08], [-9.42, 7.16, 31.61], [-0.97, 3.5, 31.6], [-1.55, 8.58, 52.64], [-4.0, 11.12, 52.68], [-4.54, 5.82, 52.39], [-4.87, 9.33, 51.87], [-7.91, 5.77, 51.86], [-3.93, 8.37, 50.18], [-7.0, 4.86, 50.12], [1.28, 8.42, 49.46], [-2.11, 9.16, 49.34], [-1.69, 5.55, 49.31], [-4.03, 7.97, 46.7], [-3.64, 4.35, 46.69], [-7.05, 5.07, 46.53], [1.23, 8.67, 45.91], [-1.86, 5.16, 45.82], [-6.42, 7.69, 44.24], [-3.79, 10.33, 44.13], [-1.22, 7.77, 43.52], [-4.62, 8.49, 43.38], [-4.25, 4.88, 43.35], [-6.6, 7.28, 40.73], [-6.21, 3.67, 40.72], [-3.89, 10.52, 40.56], [-1.34, 7.98, 39.94], [-4.43, 4.48, 39.85], [-0.4, 7.01, 38.27], [-3.5, 3.51, 38.16], [-3.78, 7.09, 37.56], [-7.19, 7.81, 37.41], [-6.81, 4.2, 37.39], [-0.49, 6.6, 34.62], [-2.86, 9.06, 34.78], [-3.61, 3.64, 34.54], [-3.86, 7.34, 34.02], [-1.21, 9.92, 33.71], [-3.03, 6.3, 32.32], [-0.33, 8.88, 31.99], [-6.21, 6.46, 31.28], [-1.44, 7.19, 31.12], [-3.71, 9.87, 31.59]], "largest_force_eV_per_A": 0.046}, "notes_on_the_results": {"warnings": ["r²SCAN all but closes InN's gap, so its edges are less sure.", "In r²SCAN's narrower gaps the two crystals' bands overlap, so charge that passes between them may make the offsets too small."]}, "run_times": ["structure search with the learned potential PET-MAD and D3 (236 atoms): 600 s on 16 vCPUs (AMD EPYC).", "r²SCAN+rVV10 potentials and edges of a bulk crystal in our DFT code, 2 runs (4 to 10 atoms): 4 to 9 s each on 16 vCPUs (AMD EPYC, Intel Xeon).", "HSE06 band edges of a bulk crystal in our DFT code, 2 runs (4 to 10 atoms): 6 to 11 s each on 16 vCPUs (AMD EPYC).", "r²SCAN+rVV10 relaxation of a slab in our DFT code, 3 runs (80 to 236 atoms): 66 to 1,343 s each on 16 vCPUs (Intel Xeon).", "r²SCAN+rVV10 single point of a slab in our DFT code (236 atoms): 364 s on 60 vCPUs (Intel Xeon).", "r²SCAN+rVV10 single point of a slab in our DFT code, 2 runs (80 to 156 atoms): 97 to 98 s each on 16 vCPUs (Intel Xeon)."]}